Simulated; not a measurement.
{"material": "Cmcm NiB(010) on Fm-3m PbSe(100)", "family": "metals on semiconductors and insulators", "design": {"substrate": "PbSe", "film": "NiB", "fit": 1}, "method": "One abrupt interface between two stoichiometric slabs in vacuum, at 0 K, with the film strained to the substrate. Indices are on the axes of each space group's standard setting. Each crystal was relaxed beforehand in r²SCAN+rVV10 in VASP. The learned potential PET-MAD ranked its faces and endings, and with D3 chose the arrangement, and but for magnetic metals and some other magnets set the film's thinning and inner displacements and each slab's far face, which DFT holds as they are. r²SCAN+rVV10 in our DFT code (PAW, 480 eV, dipole correction) relaxed up to 6 Å on each side of the interface, and the same atoms of each slab alone, for up to three pairs of endings. The values are those of the pair with the highest work of separation less the cost of its two cuts, which is the potential's less what the bare slabs gain in DFT. Band edges are those of the unstrained bulk crystals in HSE06, plus any spin–orbit shift, lined up by the atoms' potentials in each slab's middle, and followed to the interface along any field there. The spin–orbit shifts of PbSe are HSE06's own, on that build. They're how far the whole zone's edges move, against the mean potential, when the coupling is turned on.", "check_against_measurements": {"summary": "The barriers were compared with published measurements on 249 pairs, whatever face was measured and with a pair's two barriers related by its measured gap, and were 0.45 eV off for electrons and 0.53 for holes (root mean square), with the largest misses on wide gaps. Their differences between two substrates under one metal beat predicting none, though for electrons only narrowly without the gaps of over 5 eV, but those between two metals on one substrate didn't: they were 0.44 eV off against 0.38, though 70% of those measured at 0.2 eV or more had the right sign. The works were compared with those of 62 pairs, mostly from liquid drops on ceramics or glass and then raised by 28% (the median by which the solid metals' calculated surface energies exceed their liquids' measured surface tensions), and were 0.76 J/m² too high on average, most of all on nitrides, SiC and diamond, and their differences were worse than predicting none (1.04 against 0.54 J/m²). The dipole is unchecked. Where two metals' barriers were calculated to differ by 0.65 eV or more, the measured difference was typically a third of that, so a ranking of metals is the calculation's, and may not hold in real contacts. The 25 electron barriers that were calculated at 0.6 eV or less, with 1.5 eV or more for holes, were 0.5 eV too low on average. About a fifth of the library was added after this comparison: most of its magnets, ordered alloys and semimetals, every crystal of over 24 atoms, and those with Pr, Nd or a noble gas. Eleven electron barriers with those metals, seven of them Cr's, were then 0.77 eV off, or 0.43 without Cr on BN, which was 2.2 eV too low. Three more were stopped unfinished.", "properties": {"electron barrier": {"bar": "missed, with an error in a change of substrate of 0.63 eV, against a bar of 0.40 and 1.31 for predicting no change", "least_change_taken_as_resolved": "0.65 eV"}, "hole barrier": {"bar": "missed, with an error in a change of substrate of 0.80 eV, against a bar of 0.40 and 1.71 for predicting no change", "least_change_taken_as_resolved": "0.8 eV"}}, "failed": {"a barrier's change between two metals on one substrate": "an error of 0.44 eV, against a bar of 0.40 and 0.38 for predicting no change", "work of separation": "an error in a change of 1.04 J/m², against a bar of 0.45 and 0.54 for predicting no change"}}, "known_limit": "Against measurements of liquid metals on crystals with a gap, this method's works of separation did worse than predicting no change. They are those of ideal, clean faces, and can be many times the measured ones, above all on diamond, SiC and nitrides. Our DFT code often warns that a k-mesh, which is shifted off Γ, lacks the crystal's symmetry. For 107 bulk crystals with that warning, the HSE06 gaps were within 0.1 eV of VASP's. Its effect on the slabs is untested.", "warnings": ["Nothing tests how far the two crystals would react in time, or whether this interface could be grown. Other faces, endings or oxygen contents can give very different values."], "caution": "Some of these results are doubtful; see the notes after them.", "substrate": {"formula": "PbSe", "space_group": "Fm-3m", "lattice_lengths_A": [6.145, 6.145, 6.145], "face": "(100)", "cells_in_the_ending": 1, "outer_planes_before_relaxing": "PbSe, PbSe at 3.1 Å", "on_the_relaxed_bare_face": "each element's outermost atom lies at a depth of 0.0 Å for Se and 0.0 Å for Pb", "hse06_gap_eV": 0.15, "r2scan_rvv10_gap_without_spin_orbit_coupling_eV": 0.57, "spin_orbit_coupling_included": true, "bare_ionisation_energy_eV": 4.46, "bare_electron_affinity_eV": 4.3}, "film": {"formula": "NiB", "space_group": "Cmcm", "lattice_lengths_A": [2.908, 7.304, 2.959], "face": "(010)", "cells_in_the_ending": 1, "outer_planes_before_relaxing": "Ni, B at 0.6 Å, B at 1.6 Å, Ni at 2.1 Å", "on_the_relaxed_bare_face": "each element's outermost atom lies at a depth of 0.0 Å for Ni and 0.4 Å for B", "note": "The lattice lengths are the unstrained crystal's, and the bare levels the strained film's.", "bare_work_function_eV": 5.16}, "fit": "9 cells of NiB(010) on 4 of PbSe(100), with [001] along [011], in 75.5 Å² and 172 atoms; the film is strained by −0.4% and −2.1% in the plane and +1.1% along its normal", "values": {"electron_barrier_eV": -0.1, "hole_barrier_eV": 0.25, "work_of_separation_J_per_m2": 0.9, "shortest_distance_across_A": 2.53, "interface_dipole_eV": 0.95}, "standard_errors": {"electron_barrier_eV": 0.1, "hole_barrier_eV": 0.1, "interface_dipole_eV": 0.1}, "definitions": {"electron_barrier_eV": "The substrate's conduction edge less the Fermi level.", "hole_barrier_eV": "The Fermi level less the substrate's valence edge.", "work_of_separation_J_per_m2": "The energy to part the interface into two relaxed slabs, with the film still strained.", "shortest_distance_across_A": "The shortest distance between an atom of the substrate and one of the film.", "interface_dipole_eV": "How far joining raises the film's levels against the substrate's, from where a common vacuum level puts them.", "standard_errors": "Rough allowances for tied endings, a field in a slab, charge in r²SCAN's bands or a semimetal's gap on the k-mesh. They aren't statistical, and leave out the method's own error."}, "search": ["the learned potential PET-MAD, with D3's dispersion, relaxed 32 placings, and has a work of separation of 1.07 J/m² for this one", "PbSe ends, before relaxing and in one cell of its face, in PbSe, PbSe at 3.1 Å", "NiB ends, before relaxing and in one cell of its face, in Ni, B at 0.6 Å, B at 1.6 Å, Ni at 2.1 Å"], "other_endings": [], "bonding": "shortest distance across 2.53 Å (Ni–Se, the film's atom first); contacts within 1.17 times their covalent radii and 0.7 Å of both atoms' shortest: Ni–Se 5.3 per nm² at 2.53–2.61 Å, Ni–Pb 7.9 per nm² at 2.62–3.13 Å", "structure": {"cell_A": [[8.69, 0.0, 0.0], [0.0, 8.69, 0.0], [0.0, 0.0, 48.0]], "symbols": "Pb Se Pb Se Pb Se Pb Se Pb Se Pb Se Pb Se Pb Se Pb Se Pb Se Pb Se Pb Se Pb Se Pb Se Pb Se Pb Se Pb Se Pb Se Pb Se Pb Se Pb Se Pb Se Pb Se Pb Se Pb Se Pb Se Pb Se Pb Se Pb Se Pb Se Pb Se Pb Se Ni B B Ni Ni B B Ni Ni B B Ni Ni B B Ni Ni B B Ni Ni B B Ni Ni B B Ni Ni B B Ni Ni B B Ni Ni B B Ni Ni B B Ni Ni B B Ni Ni B B Ni Ni B B Ni Ni B B Ni Ni B B Ni Ni B B Ni Ni B B Ni Ni B B Ni Ni B B Ni Ni B B Ni Ni B B Ni Ni B B Ni Ni B B Ni Ni B B Ni Ni B B Ni Ni B B Ni", "substrate_atoms": 64, "positions_from_the_learned_potential_A": [[2.17, 2.17, 7.34], [8.69, 8.68, 7.32], [8.69, 8.69, 10.22], [2.17, 2.17, 10.23], [2.17, 2.17, 13.43], [0.0, 0.0, 13.43], [0.0, 0.0, 16.5], [2.17, 2.17, 16.5], [2.17, 2.17, 19.57], [0.0, 0.0, 19.57], [0.0, 0.0, 22.65], [2.17, 2.17, 22.65], [2.15, 2.16, 25.76], [8.68, 8.68, 25.67], [8.63, 8.63, 28.79], [2.03, 2.09, 28.8], [2.17, 6.52, 7.34], [8.69, 4.34, 7.32], [8.69, 4.34, 10.22], [2.17, 6.51, 10.23], [2.17, 6.52, 13.43], [0.0, 4.35, 13.43], [0.0, 4.35, 16.5], [2.17, 6.52, 16.5], [2.17, 6.52, 19.57], [0.0, 4.35, 19.57], [0.0, 4.35, 22.65], [2.17, 6.52, 22.65], [2.17, 6.51, 25.74], [0.0, 4.35, 25.62], [0.02, 4.37, 28.84], [2.21, 6.53, 28.77], [6.51, 2.17, 7.34], [4.34, 8.68, 7.32], [4.34, 8.69, 10.22], [6.51, 2.17, 10.23], [6.52, 2.17, 13.43], [4.35, 0.0, 13.43], [4.35, 0.0, 16.5], [6.52, 2.17, 16.5], [6.52, 2.17, 19.57], [4.35, 0.0, 19.57], [4.35, 0.0, 22.65], [6.52, 2.17, 22.65], [6.54, 2.19, 25.78], [4.35, 0.01, 25.69], [4.35, 0.01, 28.89], [6.61, 2.24, 28.74], [6.51, 6.52, 7.34], [4.34, 4.34, 7.32], [4.34, 4.34, 10.22], [6.51, 6.51, 10.23], [6.52, 6.52, 13.43], [4.35, 4.35, 13.43], [4.35, 4.35, 16.5], [6.52, 6.52, 16.5], [6.52, 6.52, 19.57], [4.35, 4.35, 19.57], [4.35, 4.35, 22.65], [6.52, 6.52, 22.65], [6.5, 6.49, 25.76], [4.34, 4.33, 25.67], [4.31, 4.26, 28.79], [6.42, 6.39, 28.79], [0.17, 6.03, 40.68], [1.62, 7.47, 40.26], [0.17, 7.47, 39.21], [1.62, 0.23, 38.6], [0.17, 7.47, 37.1], [1.62, 0.23, 36.54], [0.18, 0.23, 35.53], [1.61, 7.45, 34.95], [0.18, 6.0, 33.37], [1.61, 7.46, 32.82], [0.17, 7.47, 31.8], [1.62, 0.26, 31.38], [3.07, 6.03, 40.68], [4.52, 7.47, 40.26], [3.07, 7.47, 39.21], [4.52, 0.23, 38.6], [3.07, 7.47, 37.1], [4.52, 0.23, 36.54], [3.07, 0.23, 35.53], [4.52, 7.45, 34.97], [3.04, 6.01, 33.43], [4.52, 7.44, 32.9], [3.08, 7.49, 31.88], [4.51, 0.23, 31.48], [5.97, 6.03, 40.68], [7.42, 7.47, 40.26], [5.97, 7.47, 39.21], [7.42, 0.23, 38.6], [5.97, 7.47, 37.1], [7.42, 0.23, 36.54], [5.97, 0.23, 35.54], [7.43, 7.45, 34.96], [6.0, 6.01, 33.45], [7.44, 7.45, 32.84], [5.97, 7.51, 31.89], [7.44, 0.25, 31.41], [0.17, 3.13, 40.68], [1.62, 4.58, 40.26], [0.17, 4.58, 39.21], [1.62, 6.02, 38.6], [0.17, 4.57, 37.1], [1.62, 6.02, 36.54], [0.17, 6.02, 35.51], [1.61, 4.58, 34.95], [0.18, 3.16, 33.4], [1.61, 4.57, 32.72], [0.16, 4.56, 31.7], [1.7, 6.07, 31.23], [3.07, 3.13, 40.68], [4.52, 4.58, 40.26], [3.07, 4.58, 39.21], [4.52, 6.02, 38.6], [3.07, 4.57, 37.1], [4.52, 6.02, 36.54], [3.07, 6.02, 35.52], [4.52, 4.58, 34.96], [3.04, 3.15, 33.45], [4.52, 4.59, 32.87], [3.09, 4.57, 31.8], [4.55, 6.03, 31.38], [5.97, 3.13, 40.68], [7.42, 4.58, 40.26], [5.97, 4.58, 39.21], [7.42, 6.02, 38.6], [5.97, 4.57, 37.1], [7.42, 6.02, 36.54], [5.97, 6.02, 35.52], [7.44, 4.58, 34.95], [6.0, 3.15, 33.47], [7.44, 4.58, 32.75], [5.96, 4.56, 31.83], [7.32, 6.06, 31.25], [0.17, 0.23, 40.68], [1.62, 1.68, 40.26], [0.17, 1.68, 39.21], [1.62, 3.13, 38.6], [0.17, 1.68, 37.1], [1.62, 3.13, 36.54], [0.18, 3.13, 35.51], [1.61, 1.7, 34.96], [0.19, 0.22, 33.48], [1.61, 1.69, 32.85], [0.17, 1.69, 31.85], [1.67, 3.07, 31.26], [3.07, 0.23, 40.68], [4.52, 1.68, 40.26], [3.07, 1.68, 39.21], [4.52, 3.13, 38.6], [3.07, 1.68, 37.1], [4.52, 3.13, 36.54], [3.07, 3.14, 35.53], [4.52, 1.69, 34.98], [3.05, 0.23, 33.49], [4.52, 1.7, 32.91], [3.08, 1.67, 31.9], [4.54, 3.14, 31.42], [5.97, 0.23, 40.68], [7.42, 1.68, 40.26], [5.97, 1.68, 39.21], [7.42, 3.13, 38.6], [5.97, 1.68, 37.1], [7.42, 3.13, 36.54], [5.97, 3.13, 35.53], [7.43, 1.69, 34.96], [5.98, 0.23, 33.5], [7.43, 1.69, 32.87], [5.96, 1.66, 31.92], [7.34, 3.07, 31.28]], "relaxed_positions_A": [[2.17, 2.17, 7.34], [8.69, 8.68, 7.32], [8.69, 8.69, 10.22], [2.17, 2.17, 10.23], [2.17, 2.17, 13.43], [0.0, 0.0, 13.43], [0.0, 0.0, 16.5], [2.17, 2.17, 16.5], [2.17, 2.17, 19.57], [0.0, 0.0, 19.57], [0.0, 0.0, 22.65], [2.17, 2.17, 22.65], [2.18, 2.19, 25.73], [8.71, 8.69, 25.72], [8.71, 8.69, 28.8], [2.12, 2.19, 28.82], [2.17, 6.52, 7.34], [8.69, 4.34, 7.32], [8.69, 4.34, 10.22], [2.17, 6.51, 10.23], [2.17, 6.52, 13.43], [0.0, 4.35, 13.43], [0.0, 4.35, 16.5], [2.17, 6.52, 16.5], [2.17, 6.52, 19.57], [0.0, 4.35, 19.57], [0.0, 4.35, 22.65], [2.17, 6.52, 22.65], [2.2, 6.53, 25.72], [0.02, 4.36, 25.62], [0.07, 4.39, 28.76], [2.23, 6.53, 28.76], [6.51, 2.17, 7.34], [4.34, 8.68, 7.32], [4.34, 8.69, 10.22], [6.51, 2.17, 10.23], [6.52, 2.17, 13.43], [4.35, 0.0, 13.43], [4.35, 0.0, 16.5], [6.52, 2.17, 16.5], [6.52, 2.17, 19.57], [4.35, 0.0, 19.57], [4.35, 0.0, 22.65], [6.52, 2.17, 22.65], [6.55, 2.2, 25.73], [4.37, 0.02, 25.77], [4.39, 0.0, 28.87], [6.66, 2.28, 28.8], [6.51, 6.52, 7.34], [4.34, 4.34, 7.32], [4.34, 4.34, 10.22], [6.51, 6.51, 10.23], [6.52, 6.52, 13.43], [4.35, 4.35, 13.43], [4.35, 4.35, 16.5], [6.52, 6.52, 16.5], [6.52, 6.52, 19.57], [4.35, 4.35, 19.57], [4.35, 4.35, 22.65], [6.52, 6.52, 22.65], [6.54, 6.52, 25.72], [4.36, 4.35, 25.68], [4.38, 4.33, 28.75], [6.55, 6.45, 28.79], [0.16, 6.02, 40.68], [1.61, 7.47, 40.26], [0.16, 7.47, 39.22], [1.61, 0.23, 38.61], [0.16, 7.47, 37.11], [1.61, 0.22, 36.54], [0.16, 0.22, 35.52], [1.61, 7.45, 34.94], [0.17, 5.99, 33.39], [1.6, 7.45, 32.8], [0.16, 7.46, 31.79], [1.62, 0.24, 31.37], [3.06, 6.02, 40.68], [4.51, 7.47, 40.26], [3.06, 7.47, 39.22], [4.51, 0.23, 38.61], [3.06, 7.47, 37.11], [4.51, 0.22, 36.54], [3.06, 0.22, 35.53], [4.51, 7.44, 34.96], [3.02, 6.0, 33.43], [4.51, 7.43, 32.88], [3.07, 7.48, 31.85], [4.5, 0.23, 31.47], [5.96, 6.02, 40.68], [7.4, 7.47, 40.26], [5.96, 7.47, 39.22], [7.4, 0.23, 38.61], [5.95, 7.47, 37.11], [7.41, 0.22, 36.54], [5.96, 0.22, 35.53], [7.41, 7.45, 34.94], [5.99, 6.0, 33.44], [7.42, 7.45, 32.82], [5.95, 7.49, 31.86], [7.41, 0.23, 31.39], [0.16, 3.13, 40.68], [1.61, 4.57, 40.26], [0.16, 4.57, 39.22], [1.61, 6.02, 38.61], [0.16, 4.57, 37.11], [1.61, 6.02, 36.54], [0.16, 6.01, 35.51], [1.6, 4.57, 34.94], [0.17, 3.15, 33.4], [1.59, 4.57, 32.7], [0.16, 4.56, 31.68], [1.67, 6.07, 31.18], [3.06, 3.13, 40.68], [4.51, 4.57, 40.26], [3.06, 4.57, 39.22], [4.51, 6.02, 38.61], [3.06, 4.57, 37.11], [4.51, 6.02, 36.54], [3.05, 6.01, 35.52], [4.51, 4.58, 34.94], [3.03, 3.15, 33.45], [4.5, 4.58, 32.86], [3.06, 4.57, 31.78], [4.52, 6.0, 31.39], [5.96, 3.13, 40.68], [7.4, 4.57, 40.26], [5.96, 4.57, 39.22], [7.4, 6.02, 38.61], [5.95, 4.57, 37.11], [7.41, 6.02, 36.54], [5.96, 6.01, 35.52], [7.42, 4.57, 34.94], [5.98, 3.14, 33.45], [7.43, 4.57, 32.71], [5.96, 4.56, 31.8], [7.31, 6.07, 31.19], [0.16, 0.23, 40.68], [1.61, 1.68, 40.26], [0.16, 1.68, 39.22], [1.61, 3.12, 38.61], [0.16, 1.67, 37.11], [1.61, 3.12, 36.54], [0.16, 3.13, 35.51], [1.61, 1.69, 34.95], [0.17, 0.22, 33.48], [1.6, 1.69, 32.84], [0.16, 1.68, 31.84], [1.66, 3.04, 31.2], [3.06, 0.23, 40.68], [4.51, 1.68, 40.26], [3.06, 1.68, 39.22], [4.51, 3.12, 38.61], [3.06, 1.67, 37.11], [4.51, 3.12, 36.54], [3.06, 3.13, 35.52], [4.51, 1.69, 34.96], [3.05, 0.22, 33.49], [4.51, 1.7, 32.9], [3.07, 1.67, 31.88], [4.51, 3.15, 31.41], [5.96, 0.23, 40.68], [7.4, 1.68, 40.26], [5.96, 1.68, 39.22], [7.4, 3.12, 38.61], [5.95, 1.67, 37.11], [7.41, 3.12, 36.54], [5.96, 3.13, 35.52], [7.41, 1.69, 34.95], [5.96, 0.22, 33.49], [7.41, 1.69, 32.84], [5.94, 1.66, 31.88], [7.33, 3.04, 31.2]], "largest_force_eV_per_A": 0.065}, "notes_on_the_results": {"warnings": ["Spin–orbit coupling may close or invert PbSe's gap, so its edges may be out by a few tenths of an eV.", "A negative barrier's size isn't reliable, since the edges were corrected after the charge had settled, and the k-mesh misses the band's extremum. It means that there is little or no barrier, and that the other is about the gap.", "The comparison with measurements had no search of the whole zone, and took every spin–orbit shift from r²SCAN, so it doesn't test how the edges of PbSe are found here."]}, "run_times": ["structure search with the learned potential PET-MAD and D3 (172 atoms): 188 s on 16 vCPUs (AMD EPYC).", "r²SCAN+rVV10 potentials and edges of a bulk crystal in our DFT code (2 atoms): 4 s on 16 vCPUs (AMD EPYC).", "HSE06 band edges of a bulk crystal in our DFT code (2 atoms): 6 s on 16 vCPUs (AMD EPYC).", "r²SCAN+rVV10 relaxation of a slab in our DFT code, 3 runs (64 to 172 atoms): 35 to 359 s each on 16 vCPUs (AMD EPYC, Intel Xeon).", "r²SCAN+rVV10 single point of a slab in our DFT code, 3 runs (64 to 172 atoms): 47 to 594 s each on 16 vCPUs (AMD EPYC, Intel Xeon).", "HSE06 band edges of PbSe, at listed points and over the zone, in our DFT code (2 atoms): 9 s on 16 vCPUs (Intel Xeon).", "HSE06 band edges of PbSe over the zone, without and with spin–orbit coupling, each started from r²SCAN, in our DFT code (2 atoms): 41 s on 16 vCPUs (Intel Xeon)."]}